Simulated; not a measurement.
{"property": "how strain changes a point defect's energies", "host": "hexagonal La2O3", "formula": "La2O3", "defect": "Si on a site of La paired with a vacancy of La", "symbol": "Si_La–v_La", "method": "Plane-wave PAW DFT, in a supercell of 120 sites with one k-point away from Γ, Gaussian smearing of 0.01 eV and no symmetry, at 0 K and without vibrations, dispersion or spin–orbit coupling. Each charge starts from its own lowest site, structure and spin, which a search of many sites, rebonded shapes and random moves had found in r²SCAN and HSE06, without strain and with an older build. HSE06 relaxed the atoms to 0.005 eV/Å without strain, and to 0.01 at each strain of the series. DD-r²SCAN and r²SCAN each moved the atoms again, without strain. Each method has its own lattice and elastic constants, and its cutoff's middle is 510 eV in HSE06, 570 eV in DD-r²SCAN and 570 eV in r²SCAN. DD-r²SCAN is a dielectric-dependent global hybrid on r²SCAN, whose 22.5% of exact exchange is the inverse of r²SCAN's optical permittivity. Each relaxed cell was searched for lower electronic states. A strained one starts from the unstrained structure and magnetic order, so another form may come lower under strain. Dipoles come from the stress less the perfect supercell's, averaged over the defect's own symmetry. Charged formation energies have Kumagai and Oba's correction, with r²SCAN's static permittivity and its slope in the strain. Their dipoles take the band edge's own slope, in place of the program's estimated offset.", "known_error": "Against measurements, and as a share of their mean size, HSE06 missed the volumes of 12 dopants in Si, Ge, GaAs and diamond by 20% on average, the pressure shifts of 16 levels in Si, Ge, GaAs and InP by 19%, and the traceless dipoles of 6 defects in Si and diamond by 26%, with every clear sign right. Most of those levels' shifts are largely the band's own. No other host was checked, and so no oxide or nitride.", "definitions": "Strain and stress are positive in tension. The conventional cell's a lies along x and its b in the plane of x and y, and tensors are listed as xx, yy, zz, yz, xz and xy. The elastic dipole is minus the formation energy's slope in the strain, with the atoms' chemical potentials fixed. The relaxation volume is that energy's slope in the pressure, where 1 Å³ is 6.24 meV/GPa. It's the crystal's change of volume at a fixed number of sites. An atom's listed neighbours are only its nearest, and may leave out bonds that are over about a tenth longer. So these volumes and the series leave out the new site that a vacancy's atom may take elsewhere, which its formation volume and enthalpy would include. A charged defect's values depend on where its electrons go, and have the Fermi level tied to the valence band's top unless they name the conduction band. Where a strain splits either edge, dipoles and slopes take its mean, while the series takes the highest valence state and the lowest conduction one. In this host two valleys of the valence band's top are nearly level, so its slope is a blend of theirs. Under biaxial strain the crystal is a film on the named plane with a free face, and under uniaxial stress a bar along the named direction with free sides, both by linear elasticity. Slopes are for the printed orientation under each equivalent plane or direction. The series takes at each sign the one that lowers the energy most, as if the defect could turn. The values hold only for the printed form and its copies under the host's symmetry. Any form on an unlike site or along an unlike bond wasn't strained, though it can lie close in energy and have slopes of the other sign.", "notes": ["By the search it can also take the charge -4 and +1, at which it wasn't strained.", "In HSE06 the relaxation volume of the charge -2 is -2.6 Å³ by the energies at the two pressures, against -1.5 by the stress, so it's unsure or changes quickly with the volume."], "host_crystal": {"space_group": "P-3m1", "a_b_c_Å": {"HSE06": [3.919, 3.919, 6.139], "DD-r²SCAN": [3.923, 3.923, 6.111], "r²SCAN": [3.935, 3.935, 6.127]}, "volume_per_atom_Å3": {"HSE06": 16.33, "DD-r²SCAN": 16.29, "r²SCAN": 16.43}, "bulk_modulus_GPa": {"HSE06": 117, "DD-r²SCAN": 121, "r²SCAN": 116}, "elastic_constants_in_HSE06_GPa": {"C11": 215, "C12": 127, "C13": 83, "C14": 35, "C24": -35, "C33": 138, "C44": 63, "C56": 35, "C66": 44}, "band_gap_eV": {"HSE06": 5.28, "DD-r²SCAN": 6.05, "r²SCAN": 4.23}, "gap_under_pressure_meV_per_GPa": {"HSE06": 5.2, "DD-r²SCAN": 3.0, "r²SCAN": 1.8}, "dipole_to_add_per_unit_charge_for_the_conduction_band_in_HSE06_eV": [3.6, 3.6, -1.3, 0.0, 0.0, 0.0]}, "states": [{"charge": -2, "net_spin_μB": 0, "structure_in_HSE06": {"point_group_within_0.1_Å": "1", "in_words": "One Si has 4 O at 1.64 to 1.67 Å, and lies 0.88 Å from a site of La, which in the perfect crystal has 7 neighbours at a mean 2.53 Å. A site of La, which in the perfect crystal has 7 neighbours at a mean 2.53 Å, is empty, with 1 O at 2.23 Å, 2 O at 2.45 to 2.48 Å and 4 O at 2.94 to 3.11 Å from its middle. The host's other largest moves are O by 0.81 Å, O by 0.66 Å, O by 0.65 Å and O by 0.44 Å.", "nearest_atoms_Å": ["Si 0.95 -0.56 1.12", "O -0.36 0.19 1.75", "O 0.91 -0.53 -0.53", "O 2.38 0.25 1.42", "O 1.00 -2.19 1.42", "O -0.92 2.90 -0.39", "O -2.98 -0.66 -0.35", "O -3.22 1.83 -2.71", "O 1.31 1.85 -2.77", "O -1.01 -2.10 -2.72", "O -1.20 -2.02 3.69"]}, "Bader_charges_and_volumes_in_HSE06": "Si +3.27 e and 3.1 Å³; the perfect host's La +2.13 e and 18.6 Å³; the perfect host's O -1.42 e and 14.8 Å³", "elastic_dipole_eV": {"HSE06": [-8.5, -6.2, 2.8, -1.3, 1.7, 2.2], "DD-r²SCAN": [-11.3, -8.8, 0.7, -1.2, 2.1, 2.1], "r²SCAN": [-9.8, -7.5, -0.6, -1.1, 2.0, 2.0]}, "relaxation_volume_Å3": {"HSE06": -1.5, "DD-r²SCAN": -4.3, "r²SCAN": -4.9}, "relaxation_volume_with_the_Fermi_level_at_the_conduction_band_Å3": {"HSE06": -3.2, "DD-r²SCAN": -5.2, "r²SCAN": -5.5}, "slopes_of_the_formation_energy": {"meV_per_%_of_biaxial_strain": {"(0 0 1)": {"HSE06": 182, "DD-r²SCAN": 210, "r²SCAN": 167}}, "meV_per_%_of_strain_under_uniaxial_stress": {"[1 0 0]": {"HSE06": 38, "DD-r²SCAN": 50, "r²SCAN": 42}, "[1 1 0]": {"HSE06": 9, "DD-r²SCAN": 20, "r²SCAN": 12}, "[0 1 0]": {"HSE06": 45, "DD-r²SCAN": 50, "r²SCAN": 42}}}}], "agreement_of_the_methods": "Each of the defect's volumes and slopes has 3 methods. Of the 6 that aren't close to zero, they agree on every sign, and their range is a median 33% of the largest size.", "series_in_HSE06": {"hydrostatic_pressure": {"volume_change_%": [-1.5, 0.0, 1.5], "pressure_GPa": [1.81, 0.0, -1.7], "band_gap_eV": [5.284, 5.28, 5.272], "charge_-2": {"change_in_formation_energy_meV": [-50, 0, 6], "mean_distance_from_Si_to_its_4_nearest_O_Å": [1.652, 1.654, 1.655], "mean_distance_from_an_empty_site_of_La_to_its_neighbours_Å": [2.739, 2.765, 2.791]}}, "biaxial_strain_on_(0 0 1)": {"strain_%": [-2.0, -1.0, 0.0, 1.0, 2.0], "stress_GPa": [-5.24, -2.52, 0.0, 2.3, 4.39], "volume_change_per_unit_strain": 0.79, "band_gap_eV": [5.377, 5.353, 5.28, 5.163, 5.05], "rise_of_the_valence_top_beyond_its_mean_slope_meV": [62, 15, 0, 29, 56], "charge_-2": {"change_in_formation_energy_meV": [-673, -263, 0, 90, 90], "mean_distance_from_Si_to_its_4_nearest_O_Å": [1.646, 1.65, 1.654, 1.656, 1.658], "mean_distance_from_an_empty_site_of_La_to_its_neighbours_Å": [2.73, 2.748, 2.765, 2.783, 2.799]}}, "uniaxial_stress_along_[1 0 0]_unless_another_is_named": {"strain_%": [-1.0, 0.0, 1.0], "stress_GPa": [-0.83, 0.0, 0.81], "volume_change_per_unit_strain": 0.13, "band_gap_eV": [5.257, 5.28, 5.249], "rise_of_the_valence_top_beyond_its_mean_slope_meV": [35, 0, 14], "charge_-2": {"direction": ["[0 1 0]", null, "[1 1 0]"], "change_in_formation_energy_meV": [-131, 0, -29], "mean_distance_from_Si_to_its_4_nearest_O_Å": [1.653, 1.654, 1.654], "mean_distance_from_an_empty_site_of_La_to_its_neighbours_Å": [2.761, 2.765, 2.766]}}}, "run_times": ["HSE06 relaxation and search for lower states of the perfect supercell, in the DFT code (120 atoms): 48 s on one H200.", "HSE06 relaxation and search for lower states, in the DFT code (119 atoms): 1,524 s on 16 vCPUs (AMD EPYC 9755).", "HSE06 relaxations and searches for lower states under strain of the perfect supercell, in the DFT code, 4 runs (120 atoms): 47 to 87 s each on one H200.", "HSE06 relaxations and searches for lower states under strain, in the DFT code (119 atoms): 17,132 s on 16 vCPUs (Intel Xeon).", "DD-r²SCAN relaxation and search for lower states of the perfect supercell, in the DFT code (120 atoms): 39 s on one H200.", "DD-r²SCAN relaxation and search for lower states, in the DFT code (119 atoms): 42 s on one H100.", "r²SCAN relaxation and search for lower states of the perfect supercell, in the DFT code (120 atoms): 177 s on 8 vCPUs (AMD EPYC).", "r²SCAN relaxation and search for lower states, in the DFT code (119 atoms): 217 s on 8 vCPUs (AMD EPYC)."]}